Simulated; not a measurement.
{"material": "Fm-3m Co₂MnSn(100) on P4/nmm ThOSe(001)", "family": "metals on semiconductors and insulators", "design": {"substrate": "ThOSe", "film": "Co2MnSn", "fit": 1}, "method": "One abrupt interface between two stoichiometric slabs in vacuum, at 0 K, with the film strained to the substrate. Indices are on the axes of each space group's standard setting. Each crystal was relaxed beforehand in r²SCAN+rVV10 in VASP. The learned potential PET-MAD ranked its faces and endings, and with D3 chose the arrangement, and but for magnetic metals and some other magnets set the film's thinning and inner displacements and each slab's far face, which DFT holds as they are. r²SCAN+rVV10 in our DFT code (PAW, 480 eV, dipole correction) relaxed up to 6 Å on each side of the interface, and the same atoms of each slab alone, for up to three pairs of endings. The values are those of the pair with the highest work of separation less the cost of its two cuts, which is the potential's less what the bare slabs gain in DFT. Band edges are those of the unstrained bulk crystals in HSE06, plus any spin–orbit shift from r²SCAN in VASP, lined up by the atoms' potentials in each slab's middle, and followed to the interface along any field there.", "check_against_measurements": {"summary": "The barriers were compared with published measurements on 249 pairs, whatever face was measured and with a pair's two barriers related by its measured gap, and were 0.45 eV off for electrons and 0.53 for holes (root mean square), with the largest misses on wide gaps. Their differences between two substrates under one metal beat predicting none, though for electrons only narrowly without the gaps of over 5 eV, but those between two metals on one substrate didn't: they were 0.44 eV off against 0.38, though 70% of those measured at 0.2 eV or more had the right sign. The works were compared with those of 62 pairs, mostly from liquid drops on ceramics or glass and then raised by 28% (the median by which the solid metals' calculated surface energies exceed their liquids' measured surface tensions), and were 0.76 J/m² too high on average, most of all on nitrides, SiC and diamond, and their differences were worse than predicting none (1.04 against 0.54 J/m²). The dipole is unchecked. Where two metals' barriers were calculated to differ by 0.65 eV or more, the measured difference was typically a third of that, so a ranking of metals is the calculation's, and may not hold in real contacts. The 25 electron barriers that were calculated at 0.6 eV or less, with 1.5 eV or more for holes, were 0.5 eV too low on average. About a fifth of the library was added after this comparison: most of its magnets, ordered alloys and semimetals, every crystal of over 24 atoms, and those with Pr, Nd or a noble gas. Eleven electron barriers with those metals, seven of them Cr's, were then 0.77 eV off, or 0.43 without Cr on BN, which was 2.2 eV too low. Three more were stopped unfinished.", "properties": {"electron barrier": {"bar": "missed, with an error in a change of substrate of 0.63 eV, against a bar of 0.40 and 1.31 for predicting no change", "least_change_taken_as_resolved": "0.65 eV"}, "hole barrier": {"bar": "missed, with an error in a change of substrate of 0.80 eV, against a bar of 0.40 and 1.71 for predicting no change", "least_change_taken_as_resolved": "0.8 eV"}}, "failed": {"a barrier's change between two metals on one substrate": "an error of 0.44 eV, against a bar of 0.40 and 0.38 for predicting no change", "work of separation": "an error in a change of 1.04 J/m², against a bar of 0.45 and 0.54 for predicting no change"}}, "known_limit": "Against measurements of liquid metals on crystals with a gap, this method's works of separation did worse than predicting no change. They are those of ideal, clean faces, and can be many times the measured ones, above all on diamond, SiC and nitrides.", "warnings": ["r²SCAN often makes a magnetic metal's moments too large, as it may Co₂MnSn's.", "Nothing tests how far the two crystals would react in time, or whether this interface could be grown. Other faces, endings or oxygen contents can give very different values."], "caution": "Some of these results are doubtful; see the notes after them.", "substrate": {"formula": "ThOSe", "space_group": "P4/nmm", "lattice_lengths_A": [4.03, 4.03, 7.042], "face": "(001)", "cells_in_the_ending": 1, "outer_planes_before_relaxing": "Se, Th at 1.2 Å, O₂ at 2.5 Å", "on_the_relaxed_bare_face": "each element's outermost atom lies at a depth of 0.0 Å for Se, 1.3 Å for Th and 2.6 Å for O", "hse06_gap_eV": 1.31, "r2scan_rvv10_gap_without_spin_orbit_coupling_eV": 1.17, "spin_orbit_coupling_included": true, "bare_ionisation_energy_eV": 6.3, "bare_electron_affinity_eV": 4.99}, "film": {"formula": "Co2MnSn", "space_group": "Fm-3m", "lattice_lengths_A": [5.935, 5.935, 5.935], "face": "(100)", "cells_in_the_ending": 1, "outer_planes_before_relaxing": "Co₂, MnSn at 1.5 Å, Co₂ at 3.0 Å", "on_the_relaxed_bare_face": "each element's outermost atom lies at a depth of 0.0 Å for Co, 1.7 Å for Sn and 1.7 Å for Mn", "note": "The lattice lengths are the unstrained crystal's, and the bare levels the strained film's.", "bare_work_function_eV": 4.35}, "fit": "1 cell of Co₂MnSn(100) on 1 of ThOSe(001), with [01-1] along [100], in 16.2 Å² and 40 atoms; the film is strained by −4.0% and −4.0% in the plane and +4.4% along its normal", "values": {"electron_barrier_eV": -0.02, "hole_barrier_eV": 1.34, "work_of_separation_J_per_m2": 2.33, "shortest_distance_across_A": 2.34, "interface_dipole_eV": -0.62}, "standard_errors": {"electron_barrier_eV": 0.2, "hole_barrier_eV": 0.2, "interface_dipole_eV": 0.2}, "definitions": {"electron_barrier_eV": "The substrate's conduction edge less the Fermi level.", "hole_barrier_eV": "The Fermi level less the substrate's valence edge.", "work_of_separation_J_per_m2": "The energy to part the interface into two relaxed slabs, with the film still strained.", "shortest_distance_across_A": "The shortest distance between an atom of the substrate and one of the film.", "interface_dipole_eV": "How far joining raises the film's levels against the substrate's, from where a common vacuum level puts them.", "standard_errors": "Rough allowances for tied endings, a field in a slab, charge in r²SCAN's bands or a semimetal's gap on the k-mesh. They aren't statistical, and leave out the method's own error."}, "search": ["the learned potential PET-MAD, with D3's dispersion, relaxed 32 placings of 2 pairs of endings, and has a work of separation of 2.41 J/m² for this one", "ThOSe ends, before relaxing and in one cell of its face, in Se, Th at 1.2 Å, O₂ at 2.5 Å", "Co₂MnSn ends, before relaxing and in one cell of its face, in Co₂, MnSn at 1.5 Å, Co₂ at 3.0 Å", "the potential has no spin, and was given Ni in place of Co and Cr in place of Mn", "in the search, magnetic Co₂MnSn kept its bulk's structure throughout"], "other_endings": ["in the same DFT with Co₂MnSn ending in MnSn, Co₂ at 1.5 Å, MnSn at 3.0 Å, which ranks 1.29 J/m² behind: electron barrier −0.07 eV, hole barrier 1.38 eV, dipole −0.55 eV and work of separation 1.09 J/m², with a bare work function of 4.37 eV for Co₂MnSn and Mn–Se nearest across (its joined cell's furthest atom, of Sn, moved 0.14 Å; less sure, for charge in r²SCAN's own bands and a negative barrier)"], "bonding": "shortest distance across 2.34 Å (Co–Se, the film's atom first); contacts within 1.17 times their covalent radii and 0.7 Å of both atoms' shortest: Co–Se 24.6 per nm² at 2.34 Å, Mn–Se 6.2 per nm² at 2.84 Å", "magnetism": ["bulk Co₂MnSn is ferromagnetic, with 1.0 µB on Co and 3.4 µB on Mn and 5.2 µB for each formula unit, which came lowest from 10 collinear starts in VASP's r²SCAN before it was relaxed, by 96 meV for each magnetic atom; longer and non-collinear orders weren't tried, and the real crystal's may differ", "in our DFT code's spheres, which differ from VASP's, its magnetic atoms nearest the interface have 1.0 µB on Co, against 1.9 µB on Co at the bare face; inside the slab they have 1.1 µB on Co and 3.4 µB on Mn", "with spins started as in the bulk, the joined cell has 21.4 µB, and its parts 23.8"], "moments_of_the_structures_atoms_bohr_magnetons": [0.0, 0.0, -0.0, -0.0, 0.0, -0.0, 0.0, 0.0, -0.0, -0.0, 0.0, 0.0, 0.0, 0.0, -0.0, -0.0, -0.0, 0.0, -0.0, -0.0, -0.01, -0.01, -0.08, 0.03, 3.8, -0.06, 1.21, 1.21, 3.28, -0.06, 1.08, 1.08, 3.35, -0.05, 1.14, 1.14, 3.33, -0.05, 0.99, 0.99], "structure": {"cell_A": [[4.03, 0.0, 0.0], [0.0, 4.03, 0.0], [0.0, 0.0, 51.84]], "symbols": "Se Th O O Th Se Se Th O O Th Se Se Th O O Th Se Se Th O O Th Se Mn Sn Co Co Mn Sn Co Co Mn Sn Co Co Mn Sn Co Co", "substrate_atoms": 24, "positions_from_the_learned_potential_A": [[2.01, 0.0, 6.74], [4.03, 2.01, 8.03], [0.0, 4.03, 9.32], [2.02, 2.02, 9.32], [2.02, 0.0, 10.64], [0.0, 2.02, 11.85], [2.02, 0.0, 13.79], [0.0, 2.02, 15.02], [0.0, 0.0, 16.34], [2.02, 2.02, 16.34], [2.02, 0.0, 17.67], [0.0, 2.02, 18.89], [2.02, 0.0, 20.83], [0.0, 2.02, 22.06], [0.0, 0.0, 23.38], [2.02, 2.02, 23.38], [2.02, 0.0, 24.71], [0.0, 2.02, 25.93], [2.02, 0.0, 27.88], [4.03, 2.01, 29.03], [0.0, 4.03, 30.41], [2.02, 2.01, 30.42], [2.02, 0.0, 31.66], [0.0, 2.01, 32.97], [2.02, 4.03, 45.1], [0.0, 2.01, 45.1], [2.02, 2.01, 43.55], [0.0, 4.03, 43.55], [0.0, 2.01, 42.0], [2.02, 4.03, 42.0], [0.0, 4.03, 40.45], [2.02, 2.01, 40.45], [2.02, 4.03, 38.9], [0.0, 2.01, 38.9], [2.02, 2.01, 37.35], [0.0, 4.03, 37.35], [0.0, 2.01, 35.81], [2.02, 4.03, 35.81], [0.0, 4.03, 34.26], [2.02, 2.01, 34.26]], "relaxed_positions_A": [[2.01, 0.0, 6.74], [4.03, 2.01, 8.03], [0.0, 4.03, 9.32], [2.02, 2.02, 9.32], [2.02, 0.0, 10.64], [0.0, 2.02, 11.85], [2.02, 0.0, 13.79], [0.0, 2.02, 15.02], [0.0, 0.0, 16.34], [2.02, 2.02, 16.34], [2.02, 0.0, 17.67], [0.0, 2.02, 18.89], [2.02, 0.0, 20.83], [0.0, 2.02, 22.06], [0.0, 0.0, 23.38], [2.02, 2.02, 23.38], [2.02, 0.0, 24.71], [0.0, 2.02, 25.93], [2.02, 0.0, 27.88], [4.03, 2.01, 29.09], [0.0, 4.03, 30.42], [2.02, 2.01, 30.42], [2.02, -0.0, 31.74], [0.0, 2.01, 33.06], [2.02, 4.03, 45.19], [0.0, 2.01, 45.19], [2.02, 2.01, 43.64], [0.0, 4.03, 43.64], [0.0, 2.01, 42.09], [2.02, 4.03, 42.09], [0.0, 4.03, 40.54], [2.02, 2.01, 40.54], [2.02, 4.03, 38.98], [0.0, 2.01, 38.98], [2.02, 2.01, 37.41], [0.0, 4.03, 37.41], [0.0, 2.01, 35.9], [2.02, 4.03, 35.84], [0.0, 4.03, 34.25], [2.02, 2.01, 34.25]], "largest_force_eV_per_A": 0.019}, "notes_on_the_results": {"warnings": ["The Fermi level has reached r²SCAN's own conduction band, whose carriers hold it back, so the barriers are less sure. The edges are read just behind the relaxed atoms.", "A negative barrier's size isn't reliable, since the edges were corrected after the charge had settled, and the k-mesh misses the band's extremum. It means that there is little or no barrier, and that the other is about the gap."]}, "run_times": ["structure search with the learned potential PET-MAD and D3 (40 atoms): 83 s on 16 vCPUs (AMD EPYC).", "r²SCAN+rVV10 potentials and edges of a bulk crystal in our DFT code (6 atoms): 6 s on 16 vCPUs (AMD EPYC).", "HSE06 band edges of a bulk crystal in our DFT code (6 atoms): 9 s on 16 vCPUs (AMD EPYC).", "r²SCAN+rVV10 relaxation of a slab in our DFT code, 5 runs (16 to 40 atoms): 55 to 819 s each on 16 vCPUs (Intel Xeon).", "r²SCAN+rVV10 single point of a slab in our DFT code, 5 runs (16 to 40 atoms): 64 to 338 s each on 16 vCPUs (Intel Xeon)."]}